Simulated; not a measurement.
{"property": "segregation of a dopant, solute or vacancy to a planar fault", "host": "Ge", "host_structure": "diamond-cubic", "fault": "intrinsic stacking fault on (1 1 1)", "guest": "Si on a site of Ge, neutral", "series": ["Guests on sites of Ge at the intrinsic stacking fault on (1 1 1) in diamond-cubic Ge"], "definition": "A segregation energy is that of the cell with the guest at a site, less that with it at the reference, 12.7 Å from the fault's middle. A negative one means that the fault binds the guest. The record is for this charge alone, which needn't be the stable one.", "method": "r²SCAN in VASP 6.6.1, with plane waves and PAW, in a fixed periodic cell of 192 sites, in which the faults lie 26 Å apart and the guest 13.9 Å from its images. The learned potential PET-MAD, which knows no charge, relaxed 20 starts, with the guest or its neighbours pushed off each site. r²SCAN relaxed every atom, from each ideal site, shaken and without symmetry. It took the PAW files Ge and Si, and our own optimiser moved the atoms. Any Bader charges are critic2's, on VASP's grid, and any moments are within the PAW spheres. The plane waves had a cutoff of 350 eV, with Gaussian smearing of 0.01 eV, and energies are taken to zero width. The k-mesh was 2×2×1, shifted off Γ. Each final structure was run with and without spin, unless it had closed shells and a gap of over 0.4 eV, and the lower state kept. HSE06 and PBEsol repeated the main sites as single points on r²SCAN's structures, at 350 and 350 eV. The structures were scaled by 1.004 for PBEsol, which brings the pure host to that functional's own volume. HSE06 began from r²SCAN's spin, at the one k-point (¼, ¼, ¼) and with a coarser grid for the orbitals, and its energies add r²SCAN's change from those to its own mesh and grid. There is no spin–orbit coupling, and no vibration or temperature. Neighbours are listed out to 3.00 Å, or to 1.22 times the nearest one's distance if that is more. The clean fault's and the perfect crystal's values are from smaller cells, with their own meshes and cutoffs.", "known_errors": "No segregation energy has been checked against a measurement. Wider or longer cells moved ten guests' energies by 0.003 eV (3%) on average, and at most by 0.019. A search with about three times the starts, and harder shakes, changed one of 32 cases drawn at random by over 0.01 eV: an interstitial H, by 0.08. None of those guests had a lone pair. Any checks and tests that are quoted were made in another program, our DFT code, on like cells. On 33 cases in semiconductors, the two programs' segregation energies differed on average by 0.005 eV (2%) in r²SCAN and 0.004 (2%) in HSE06, and at most by 0.04 of 1.5 eV.", "segregation_energy_on_the_site_nearest_the_fault's_middle_eV": {"r2SCAN": 0.004, "HSE06": 0.003, "PBEsol": 0.001}, "agreement": "Every method is within 0.01 of zero.", "lowest_site_near_the_fault": {"height_ang": -3.71, "segregation_energy_eV": {"r2SCAN": -0.004, "HSE06": -0.004, "PBEsol": -0.006}}, "sites": [{"height_ang": -0.41, "segregation_energy_eV": {"r2SCAN": 0.004, "HSE06": 0.003, "PBEsol": 0.001}, "r2SCAN": {"without_the_guest": {"stacking": "hexagonal", "neighbours_ang": "3 Ge at 2.462, 1 Ge at 2.476"}, "neighbours_ang": "3 Ge at 2.420, 1 Ge at 2.435", "move_off_the_site_ang": 0.0, "bader_charge_e": 0.3, "gap_on_a_mesh_that_misses_the_band_edges_eV": 0.87}}, {"height_ang": -2.89, "segregation_energy_eV": {"r2SCAN": 0.008, "HSE06": 0.007, "PBEsol": 0.006}, "r2SCAN": {"without_the_guest": {"stacking": "hexagonal", "neighbours_ang": "3 Ge at 2.460, 1 Ge at 2.476"}, "neighbours_ang": "3 Ge at 2.419, 1 Ge at 2.435", "move_off_the_site_ang": 0.0, "bader_charge_e": 0.3, "gap_on_a_mesh_that_misses_the_band_edges_eV": 0.86}}, {"height_ang": -3.71, "segregation_energy_eV": {"r2SCAN": -0.004, "HSE06": -0.004, "PBEsol": -0.006}, "r2SCAN": {"without_the_guest": {"stacking": "cubic", "neighbours_ang": "4 Ge at 2.460"}, "neighbours_ang": "4 Ge at 2.418", "move_off_the_site_ang": 0.0, "bader_charge_e": 0.3, "gap_on_a_mesh_that_misses_the_band_edges_eV": 0.87}}, {"height_ang": -10.27, "segregation_energy_eV": {"r2SCAN": 0.0}, "r2SCAN": {"without_the_guest": {"stacking": "cubic", "neighbours_ang": "4 Ge at 2.459"}, "neighbours_ang": "4 Ge at 2.418", "move_off_the_site_ang": 0.0, "bader_charge_e": 0.3, "gap_on_a_mesh_that_misses_the_band_edges_eV": 0.87}}, {"height_ang": -12.73, "role": "the reference", "stands_at_eV": 0.0, "r2SCAN": {"without_the_guest": {"stacking": "cubic", "neighbours_ang": "4 Ge at 2.459"}, "neighbours_ang": "4 Ge at 2.419", "move_off_the_site_ang": 0.0, "bader_charge_e": 0.3, "gap_on_a_mesh_that_misses_the_band_edges_eV": 0.87}}], "change_in_the_fault's_energy_for_each_percent_of_those_sites_mJ_per_m2": {"about": "It's an estimate for dilute guests spread at random, with no segregation. One part sums the energies on the 6 atomic planes of Ge nearest the fault, and is uncertain by about 0.3, from the reference alone. The other is from the clean fault's energies in our DFT code under biaxial strains of ±2%, as each per cent changes the lattice by −0.049%, taken as alike along all axes.", "r2SCAN": -0.3, "its_parts": {"from_the_sites": 0.2, "from_the_lattice": -0.5}}, "relaxation_volume_at_the_reference_from_the_cell's_pressure_r2SCAN_ang3": -3.3, "clean_fault_r2SCAN": {"energy_mJ_per_m2": 77.3, "expansion_along_the_normal_ang": 0.038, "volume_for_each_site_ang3": 22.94}, "perfect_crystal_r2SCAN": {"space_group": "Fd-3m (227)", "unstrained_cell_to_which_the_indices_refer": {"a_ang": 5.68, "b_ang": 5.68, "c_ang": 5.68, "alpha": 90.0, "beta": 90.0, "gamma": 90.0}, "bulk_modulus_at_fixed_shape_and_sites_GPa": 73, "unstrained_gap_on_its_own_denser_mesh_eV": 0.37}, "structures_r2SCAN": {"about": "The atoms are those nearest the guest, in Å from it, with z along the fault's normal.", "cell_ang": [[12.049, -6.957, 0.0], [0.0, 13.913, 0.0], [0.0, 0.0, 26.272]], "at_a_height_of_-0.41_ang": ["Si 0.000 0.000 0.000", "Ge 1.975 1.140 0.808", "Ge 0.000 -2.281 0.808", "Ge -1.976 1.140 0.808", "Ge 0.000 0.000 -2.435", "Ge -4.005 -0.001 -0.005", "Ge -2.003 -3.469 -0.004", "Ge 2.004 -3.469 -0.004", "Ge -2.001 3.470 -0.005", "Ge 2.003 3.471 -0.003", "Ge 4.007 -0.001 -0.004", "Ge -2.000 1.156 3.289", "Ge 2.004 1.157 3.288", "Ge 0.001 -2.312 3.289", "Ge 2.002 1.156 -3.294", "Ge -0.001 -2.313 -3.293", "Ge -2.003 1.155 -3.294", "Ge 0.003 0.001 4.126"], "at_the_reference": ["Si 0.000 0.000 0.000", "Ge 0.000 0.000 2.418", "Ge -1.975 1.140 -0.805", "Ge 1.975 1.141 -0.805", "Ge 0.000 -2.281 -0.805", "Ge -2.003 -1.156 3.269", "Ge 0.000 -2.311 -3.270", "Ge -2.001 1.156 -3.270", "Ge 2.003 1.157 -3.269", "Ge 2.005 -1.157 3.269", "Ge 0.000 2.314 3.269", "Ge -2.003 -3.469 0.000", "Ge 2.003 3.471 0.000", "Ge 4.007 0.000 0.000", "Ge 2.005 -3.469 0.000", "Ge -4.007 0.000 -0.001", "Ge -2.002 3.471 -0.001"]}, "run_times": ["r²SCAN relaxation of the perfect crystal, in VASP (2 atoms): 169 s on 16 vCPUs (AMD EPYC).", "r²SCAN relaxation of a fault, with single points of it and of the perfect crystal, in VASP (16 atoms): 243 s on 32 vCPUs (AMD EPYC).", "a search of a guest's sites and forms on the learned potential PET-MAD (192 atoms): 77 s on 16 vCPUs (AMD EPYC).", "r²SCAN runs of the wide cell without a guest, in VASP, 2 runs (192 atoms): 550 to 1,916 s each on 32 vCPUs (AMD EPYC, Intel Xeon).", "r²SCAN relaxation and single point of a guest at one site, in VASP, 5 runs (192 atoms): 963 to 1,304 s each on 32 vCPUs (AMD EPYC).", "HSE06 single points on r²SCAN's structures, in VASP, 4 runs (192 atoms): 1,534 to 2,753 s each on 32 vCPUs (AMD EPYC, Intel Xeon).", "PBEsol search for the perfect crystal's volume, in VASP (2 atoms): 15 s on 16 vCPUs (AMD EPYC).", "PBEsol single points on r²SCAN's structures, in VASP, 4 runs (192 atoms): 203 to 233 s each on 32 vCPUs (AMD EPYC, Intel Xeon)."]}